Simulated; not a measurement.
{"series": "Selective deposition: each precursor on a layer of SiMe₃(NMe₂) [(dimethylamino)trimethylsilane] on bare C54-TiSi₂(001)", "what_changes": "the precursor", "about": "These values are gathered from the members' own records, and the series may have further members that aren't given here. A pair of members is compared in the methods that have both. The methods disagree on it if two put it in opposite orders, each by more than any stated margin, and it's otherwise too close to tell if one is within that margin. Signs are counted likewise. A percentage is null where the mean size is within the margin. Agreement between methods doesn't show that they're right.", "quantities": [{"quantity": "the whole precursor's adsorption energy on the full layer, in eV", "methods_and_checks": ["Plane-wave PAW DFT on slabs in the DFT code. Learned potentials proposed the structures, r²SCAN+rVV10 converged them, and any other method is a single point on those. Energies have no zero-point terms. Each member has the fastest of its searched reactions, by transition-state theory at 250 °C and 10 Pa, so the sort can change along the series. A product can fall back until its by-product leaves, or until a further step uses it up, which is assumed to take a second. An H atom that splits off an arriving molecule on a metal is assumed not to return. The layer is one packing in a small periodic cell, on an ideal slab, and a missing molecule repeats in every cell. A real layer has a range of gaps, and boundaries and dirt, and can spread aside to make room. A co-reactant can also change it, as by hydrolysing a silane's remaining ligands. So these numbers don't say whether a real film grows. No barrier in a layer has been checked against a measurement. Forty cases on layers were searched again, from another seed and with twice the effort. In r²SCAN+rVV10, 76 bound states moved by 0.06 eV on average (5% of the binding), and three were lower by 0.2 to 0.9 eV. 126 reactions' tops moved by 0.15 eV (13% of their mean distance from the gas's level): 12 were lower by 0.2 to 1.3 eV, and 14 higher by 0.2 to 1.0. So the fastest rate at 250 °C moved over a hundredfold on 17 of 75 faces. Both searches share their potentials and their rules for sites, and can miss the same path. These are calculated steps on ideal slabs, and no forecast of whether or where a film grows, even where the methods agree. A rule that we built on such steps called 22 of 50 published cases of selective deposition rightly (44%), where always saying “no selectivity” gets 25."], "members": [{"member": "Hf(NMe₂)₄ [tetrakis(dimethylamido)hafnium]", "r²SCAN+rVV10": -0.97, "rev-vdW-DF2": -0.83, "optB88-vdW": -1.16}, {"member": "HfCl₄ [hafnium tetrachloride]", "r²SCAN+rVV10": -3.56, "rev-vdW-DF2": -3.37, "optB88-vdW": -3.51}, {"member": "MoCl₅ [molybdenum pentachloride]", "r²SCAN+rVV10": -7.7, "rev-vdW-DF2": -7.3, "optB88-vdW": -7.43}, {"member": "MoO₂Cl₂ [dichlorodioxomolybdenum]", "r²SCAN+rVV10": -5.39, "rev-vdW-DF2": -4.95, "optB88-vdW": -5.09}, {"member": "Ru(tmm)(CO)₃ [tricarbonyl(trimethylenemethane)ruthenium]", "r²SCAN+rVV10": -2.34, "rev-vdW-DF2": -2.19, "optB88-vdW": -2.33}], "agreement": {"margin": 0.1, "all methods": {"on_each_member's_sign": {"agree": 5, "disagree": 0}, "on_each_pair's_order": {"agree": 10, "disagree": 0}}, "rev-vdW-DF2 against r²SCAN+rVV10": {"on_each_member's_sign": {"agree": 5, "disagree": 0}, "on_each_pair's_order": {"agree": 10, "disagree": 0}, "mean_difference": 0.264, "mean_absolute_difference_as_percent_of_the_mean_size": 6.6, "mean_absolute_difference_in_changes_between_members_as_percent_of_their_mean_size": 5.1}, "optB88-vdW against r²SCAN+rVV10": {"on_each_member's_sign": {"agree": 5, "disagree": 0}, "on_each_pair's_order": {"agree": 10, "disagree": 0}, "mean_difference": 0.088, "mean_absolute_difference_as_percent_of_the_mean_size": 4.1, "mean_absolute_difference_in_changes_between_members_as_percent_of_their_mean_size": 7.5}}}, {"quantity": "the energy of the fastest reaction's top on the full layer, from the reactants, in eV", "methods_and_checks": ["Plane-wave PAW DFT on slabs in the DFT code. Learned potentials proposed the structures, r²SCAN+rVV10 converged them, and any other method is a single point on those. Energies have no zero-point terms. Each member has the fastest of its searched reactions, by transition-state theory at 250 °C and 10 Pa, so the sort can change along the series. A product can fall back until its by-product leaves, or until a further step uses it up, which is assumed to take a second. An H atom that splits off an arriving molecule on a metal is assumed not to return. The layer is one packing in a small periodic cell, on an ideal slab, and a missing molecule repeats in every cell. A real layer has a range of gaps, and boundaries and dirt, and can spread aside to make room. A co-reactant can also change it, as by hydrolysing a silane's remaining ligands. So these numbers don't say whether a real film grows. No barrier in a layer has been checked against a measurement. Forty cases on layers were searched again, from another seed and with twice the effort. In r²SCAN+rVV10, 76 bound states moved by 0.06 eV on average (5% of the binding), and three were lower by 0.2 to 0.9 eV. 126 reactions' tops moved by 0.15 eV (13% of their mean distance from the gas's level): 12 were lower by 0.2 to 1.3 eV, and 14 higher by 0.2 to 1.0. So the fastest rate at 250 °C moved over a hundredfold on 17 of 75 faces. Both searches share their potentials and their rules for sites, and can miss the same path. These are calculated steps on ideal slabs, and no forecast of whether or where a film grows, even where the methods agree. A rule that we built on such steps called 22 of 50 published cases of selective deposition rightly (44%), where always saying “no selectivity” gets 25."], "members": [{"member": "Hf(NMe₂)₄ [tetrakis(dimethylamido)hafnium]", "note": "Hf(NMe₂)₄ → C₈H₂₃HfN₄* + H*, by C–H scission.", "r²SCAN+rVV10": -0.16, "rev-vdW-DF2": -0.09, "optB88-vdW": -0.34}, {"member": "HfCl₄ [hafnium tetrachloride]", "note": "HfCl₄ → HfCl₃* + Cl*.", "r²SCAN+rVV10": -3.1, "rev-vdW-DF2": -2.83, "optB88-vdW": -2.98}, {"member": "MoCl₅ [molybdenum pentachloride]", "note": "MoCl₅ → MoCl₄* + Cl*, where the product has changes beyond this equation (1 more Cl parted from the Mo). Somewhere on its path inhibitors have moved across the face, with no barrier calculated for that. Somewhere on its path other bonds changed too, or an inhibitor was pushed up.", "r²SCAN+rVV10": -7.51, "rev-vdW-DF2": -7.1, "optB88-vdW": -7.25}, {"member": "MoO₂Cl₂ [dichlorodioxomolybdenum]", "note": "MoO₂Cl₂ → MoO₂Cl* + Cl*, where the product has changes beyond this equation (1 O parted from the Mo). Its top is a constrained structure, and no saddle. Somewhere on its path other bonds changed too, or an inhibitor was pushed up.", "r²SCAN+rVV10": -4.73, "rev-vdW-DF2": -4.44, "optB88-vdW": -4.67}, {"member": "Ru(tmm)(CO)₃ [tricarbonyl(trimethylenemethane)ruthenium]", "note": "Ru(tmm)(CO)₃ → Ru(tmm)(CO)₂* + CO*. Its top is a constrained structure, and no saddle.", "r²SCAN+rVV10": -2.34, "rev-vdW-DF2": -2.19, "optB88-vdW": -2.33}], "agreement": {"margin": 0.1, "all methods": {"on_each_member's_sign": {"agree": 4, "disagree": 0, "too_close_to_tell": 1}, "on_each_pair's_order": {"agree": 10, "disagree": 0}}, "rev-vdW-DF2 against r²SCAN+rVV10": {"on_each_member's_sign": {"agree": 4, "disagree": 0, "too_close_to_tell": 1}, "on_each_pair's_order": {"agree": 10, "disagree": 0}, "mean_difference": 0.238, "mean_absolute_difference_as_percent_of_the_mean_size": 6.7, "mean_absolute_difference_in_changes_between_members_as_percent_of_their_mean_size": 4.8}, "optB88-vdW against r²SCAN+rVV10": {"on_each_member's_sign": {"agree": 5, "disagree": 0}, "on_each_pair's_order": {"agree": 10, "disagree": 0}, "mean_difference": 0.054, "mean_absolute_difference_as_percent_of_the_mean_size": 3.5, "mean_absolute_difference_in_changes_between_members_as_percent_of_their_mean_size": 5.8}}}, {"quantity": "the whole precursor's adsorption energy on the layer with one molecule missing, in eV", "methods_and_checks": ["Plane-wave PAW DFT on slabs in the DFT code. Learned potentials proposed the structures, r²SCAN+rVV10 converged them, and any other method is a single point on those. Energies have no zero-point terms. Each member has the fastest of its searched reactions, by transition-state theory at 250 °C and 10 Pa, so the sort can change along the series. A product can fall back until its by-product leaves, or until a further step uses it up, which is assumed to take a second. An H atom that splits off an arriving molecule on a metal is assumed not to return. The layer is one packing in a small periodic cell, on an ideal slab, and a missing molecule repeats in every cell. A real layer has a range of gaps, and boundaries and dirt, and can spread aside to make room. A co-reactant can also change it, as by hydrolysing a silane's remaining ligands. So these numbers don't say whether a real film grows. No barrier in a layer has been checked against a measurement. Forty cases on layers were searched again, from another seed and with twice the effort. In r²SCAN+rVV10, 76 bound states moved by 0.06 eV on average (5% of the binding), and three were lower by 0.2 to 0.9 eV. 126 reactions' tops moved by 0.15 eV (13% of their mean distance from the gas's level): 12 were lower by 0.2 to 1.3 eV, and 14 higher by 0.2 to 1.0. So the fastest rate at 250 °C moved over a hundredfold on 17 of 75 faces. Both searches share their potentials and their rules for sites, and can miss the same path. These are calculated steps on ideal slabs, and no forecast of whether or where a film grows, even where the methods agree. A rule that we built on such steps called 22 of 50 published cases of selective deposition rightly (44%), where always saying “no selectivity” gets 25."], "members": [{"member": "Hf(NMe₂)₄ [tetrakis(dimethylamido)hafnium]", "r²SCAN+rVV10": -3.12, "rev-vdW-DF2": -2.88, "optB88-vdW": -3.05}, {"member": "HfCl₄ [hafnium tetrachloride]", "r²SCAN+rVV10": -3.89, "rev-vdW-DF2": -3.68, "optB88-vdW": -3.75}, {"member": "MoCl₅ [molybdenum pentachloride]", "note": "The full layer's own pose binds less well without the missing molecule.", "r²SCAN+rVV10": -7.35, "rev-vdW-DF2": -6.94, "optB88-vdW": -7.0}, {"member": "MoO₂Cl₂ [dichlorodioxomolybdenum]", "r²SCAN+rVV10": -5.78, "rev-vdW-DF2": -5.4, "optB88-vdW": -5.48}, {"member": "Ru(tmm)(CO)₃ [tricarbonyl(trimethylenemethane)ruthenium]", "r²SCAN+rVV10": -3.11, "rev-vdW-DF2": -2.87, "optB88-vdW": -2.87}], "agreement": {"margin": 0.1, "all methods": {"on_each_member's_sign": {"agree": 5, "disagree": 0}, "on_each_pair's_order": {"agree": 9, "disagree": 0, "too_close_to_tell": 1}}, "rev-vdW-DF2 against r²SCAN+rVV10": {"on_each_member's_sign": {"agree": 5, "disagree": 0}, "on_each_pair's_order": {"agree": 9, "disagree": 0, "too_close_to_tell": 1}, "mean_difference": 0.296, "mean_absolute_difference_as_percent_of_the_mean_size": 6.4, "mean_absolute_difference_in_changes_between_members_as_percent_of_their_mean_size": 4.8}, "optB88-vdW against r²SCAN+rVV10": {"on_each_member's_sign": {"agree": 5, "disagree": 0}, "on_each_pair's_order": {"agree": 9, "disagree": 0, "too_close_to_tell": 1}, "mean_difference": 0.22, "mean_absolute_difference_as_percent_of_the_mean_size": 4.7, "mean_absolute_difference_in_changes_between_members_as_percent_of_their_mean_size": 6.5}}}]}